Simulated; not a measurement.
{"reaction": "SiCl(CH3)3 + OH → SiCl(CH2)(CH3)2 + H2O", "what": "Abstraction in the gas: OH takes H from C.", "about": "One reaction of two uncharged molecules in the gas. The first is a precursor for atomic layer or chemical vapour deposition, a fragment of one or the product of its earlier exchanges, and the other a co-reactant, etchant, by-product or radical that it may meet. Such reactions run where doses overlap, and are only analogues of those on a surface. The reaction was listed by rule, so the same pair may react faster in another way, and its molecules may never have been made. Each is taken as a monomer, though some, such as BH3 and many of Al's, dimerise. Formulas show which atoms are joined, and no multiple bonds.", "method": {"program": "PySCF 2.15.1, in Gaussian basis sets with density fitting. Elements beyond Kr have scalar-relativistic core potentials, and lighter ones no relativity.", "search": "The learned potential OrbMol-v2 searched each molecule's shapes, conformers and spins. It sought the path from random guesses with the bonds half made, and by drawing the free molecules together, and followed each saddle down on both sides. Isomers of one complex are taken to interconvert freely.", "structures": "The lowest few forms of each molecule and the lowest path's saddles were relaxed in ωB97X-D3(BJ), in def2-TZVP with def2-SVP on C and H. So were that path's intermediates, and the reactants' complex and the deepest one where the potential binds them by over 34 kJ/mol, in one whole spin. That functional also gave the harmonic vibrations (by finite differences), the dipoles, the Mayer bond orders and the Hirshfeld charges, whose free atoms are spherical, spin-restricted Hartree–Fock ones.", "energies": "Single points on those structures in def2-TZVPD, with no counterpoise correction. ωB97M-V is the main method, and each molecule has the spin that is lowest in it. Open shells are unrestricted, and so is a singlet saddle, pair's complex or molecule with a partly filled d shell, where ωB97X-D3(BJ) finds that lower. Those states were tested for stability only in that functional, from which the others start. The d⁰ molecules of Cr, Ru and Os were tested too, unless a doubt says otherwise, but are taken as open shells only where all four functionals prefer that by 8 kJ/mol or more, since exact exchange favours it. Other singlet molecules are restricted and untested. r²SCAN has no exact exchange, and usually puts barriers too low. Spin–orbit coupling is left out, but for the levels of free O, OH and halogen atoms, which are from separate first-order PBE0 runs in our DFT code.", "CCSD(T)": "On restricted Hartree–Fock orbitals with a frozen core, in def2-TZVPP, plus MP2's change on going to def2-QZVPP. It isn't extrapolated to a complete basis. Transition metals' outer s and p shells, and the d shells of Ga to Br and In to I, are correlated in these valence bases with no counterpoise correction, which overbinds their saddles and complexes (by up to 26 kJ/mol, or 39%, in a few tests in MP2).", "thermal_terms": "Ideal gases at 1 bar, of rigid rotors with unscaled harmonic vibrations, each in one conformer. The entropy of modes under about 100 cm⁻¹ is damped by Grimme's formula. All the methods share these terms.", "rates": "Transition-state theory from the free reactants over each saddle, with Eckart's tunnelling. That is in series with their meeting, as hard spheres 5 Å across, and with the products' parting, by detailed balance with such a meeting (or for a single product, with its falling apart at kT/h). They're forward rates, in the limit of high pressure, with any complex in a steady state. An error of 10 kJ/mol changes one eightfold at 300 °C. The shared entropies' error can be tenfold too, and isn't in the spread."}, "known_errors": ["Against measurements on small molecules, ωB97M-V missed three of our five marks. Its reaction enthalpies are off by 7 kJ/mol on average (8%) in 27 cases with no transition metal, which passed, and by 20 (24%) in 14 with one, which missed. Its 16 rates of abstraction are off threefold on average, which passed. Its 12 other rates are off twentyfold, and their changes between like cases by 106%, which missed. The worst are its only two of transition metals: Ti(NMe2)4 with NH3 is ten million times too slow, for no known reason, and Fe(CO)4 with H2, which changes spin, 20,000 times too fast. Its 20 activation energies are off by 7 kJ/mol (42%), which missed. In that order CCSD(T), which lacks that Ti case, is off by 6%, 16%, elevenfold, eightfold and 21%. Four more cases have no calculated rate. Nearly all the rates are of silanes and germanes, and none is of Mo, W, Ru, Rh or Ir, nor of an exchange between centres, a silylation, an addition to an oxo or a transfer of O.", "In 47 random cases with a rate, most of them small, a separate search from other random starts gave one over ten times higher in 1 (2%), by 300,000 times, and over ten times lower in 2.", "DFT refines only the potential's lowest saddle for a stage, unless that fails. "], "molecules": {"SiCl(CH3)3": {"spin": "singlet", "reacting_bonds": ["C–H 1.10 Å, order 0.93"], "charges_e": ["C -0.24"], "dipole_D": 2.32, "symmetry_number": 3}, "OH": {"spin": "doublet", "dipole_D": 1.75, "symmetry_number": 1}, "SiCl(CH2)(CH3)2": {"spin": "doublet", "dipole_D": 2.28, "symmetry_number": 1}, "H2O": {"spin": "singlet", "reacting_bonds": ["O–H 0.96 Å, order 1.00"], "dipole_D": 2.05, "symmetry_number": 2}}, "reaction_enthalpy_at_298_K_kJ_mol": {"ωB97M-V": -63.3, "PW6B95-D3(BJ)": -62.8, "PBE0-D3(BJ)": -64.7, "r²SCAN-D4": -70.7, "CCSD(T)": -70.1, "range": "7.9 kJ/mol, 12% of their mean size", "signs": "agree"}, "of_which_zero_point_kJ_mol": -2.3, "reaction_entropy_at_298_K_J_mol_K": 23.0, "ωB97M-V_reaction_free_energy_at_1_bar_kJ_mol": {"100 °C": -71.8, "200 °C": -74.0, "300 °C": -76.1, "400 °C": -78.2}, "paths": [{"whole_spin": "doublet", "tries": 224, "path": "The lowest found. A lower one may exist.", "stages": [{"saddle_between": "the reactants' complex and the products' complex, by descents on the potential, whose saddle is like this one", "imaginary_mode_cm-1": "1167i", "enthalpy_over_the_free_reactants_at_298_K_kJ_mol": {"ωB97M-V": 0.1, "PW6B95-D3(BJ)": -9.3, "PBE0-D3(BJ)": -14.3, "r²SCAN-D4": -25.7, "CCSD(T)": 4.6, "range": "30.3 kJ/mol, 281% of their mean size", "signs": "differ"}, "of_which_zero_point_kJ_mol": -5.9, "entropy_at_298_K_J_mol_K": -125.6, "parting": ["C–H 1.22 Å, order 0.65"], "forming": ["O–H 1.31 Å, order 0.39"], "charge_on_the_first_reactants_atoms_e": 0.1, "spin_on_them": 0.39, "structure_Å": "C 0.00 0.00 0.00; H 0.75 0.49 0.65; H -0.62 0.78 -0.47; H 0.53 -0.55 -0.79; Si -1.04 -1.17 0.99; C -0.02 -2.58 1.64; H 0.88 -2.29 2.19; H -0.58 -3.37 2.17; H 0.42 -3.13 0.63; C -1.99 -0.31 2.34; H -1.30 0.14 3.07; H -2.64 -1.02 2.88; H -2.63 0.48 1.93; Cl -2.44 -2.02 -0.30; O 0.67 -3.62 -0.55; H -0.24 -3.57 -0.90"}]}], "rates": {"°C": [100, 200, 300, 400], "log10_rate_constant_cm3_per_molecule_and_s": {"ωB97M-V": [-12.9, -12.8, -12.7, -12.6], "PW6B95-D3(BJ)": [-11.7, -11.9, -11.9, -11.9], "PBE0-D3(BJ)": [-11.0, -11.3, -11.5, -11.5], "r²SCAN-D4": [-9.6, -10.1, -10.4, -10.7], "CCSD(T)": [-13.4, -13.2, -13.1, -12.9], "range": [3.8, 3.1, 2.7, 2.2]}, "ωB97M-V_log10_chance_per_collision": [-3.6, -3.6, -3.5, -3.5], "ωB97M-V_limited_at_300_°C_by": "a saddle", "ωB97M-V_tunnelling_factor_at_the_highest_saddle": [1.5, 1.3, 1.2, 1.2]}, "run_times": ["search over shapes, conformers and spins, with the learned potential OrbMol-v2, 4 runs (2 to 14 atoms): 9 to 29 s each on 4 vCPUs (AMD EPYC, Intel Xeon).", "ωB97X-D3(BJ) relaxations and vibrations, and single points in four functionals, in PySCF, 2 runs (13 to 14 atoms): 277 to 279 s each on 8 vCPUs (AMD EPYC, Intel Xeon).", "ωB97X-D3(BJ) relaxations and vibrations, and single points in four functionals, in PySCF, 2 runs (2 to 3 atoms): 7 to 18 s each on 4 vCPUs (AMD EPYC).", "search for a reaction's path, with the learned potential OrbMol-v2, 2 runs (16 atoms): 240 to 268 s each on 16 vCPUs (Intel Xeon).", "ωB97X-D3(BJ) saddle search and vibrations, and single points in four functionals, in PySCF (16 atoms): 845 s on 8 vCPUs (AMD EPYC).", "CCSD(T) in a triple-zeta basis, and MP2 in that and a quadruple-zeta one, in PySCF (16 atoms): 6,959 s on 32 vCPUs (Intel Xeon).", "CCSD(T) in a triple-zeta basis, and MP2 in that and a quadruple-zeta one, in PySCF, 2 runs (13 to 14 atoms): 504 to 2,726 s each on 16 vCPUs (AMD EPYC).", "CCSD(T) in a triple-zeta basis, and MP2 in that and a quadruple-zeta one, in PySCF, 2 runs (2 to 3 atoms): 5 s each on 4 vCPUs (AMD EPYC)."]}